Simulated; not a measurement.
{"material": "P4₂/mnm MoO₂(100) on Pmn2₁ Cu₂HgSiS₄(010)", "family": "metals on semiconductors and insulators", "design": {"substrate": "Cu2HgSiS4", "film": "MoO2 P4_2/mnm", "fit": 1}, "method": "One abrupt interface between two stoichiometric slabs in vacuum, at 0 K, with the film strained to the substrate. Indices are on the axes of each space group's standard setting. Each crystal was relaxed beforehand in r²SCAN+rVV10 in VASP. The learned potential PET-MAD ranked its faces and endings, and with D3 chose the arrangement, and but for magnetic metals and some other magnets set the film's thinning and inner displacements and each slab's far face, which DFT holds as they are. r²SCAN+rVV10 in our DFT code (PAW, 480 eV, dipole correction) relaxed up to 6 Å on each side of the interface, and the same atoms of each slab alone, for up to three pairs of endings. The values are those of the pair with the highest work of separation less the cost of its two cuts, which is the potential's less what the bare slabs gain in DFT. Band edges are those of the unstrained bulk crystals in HSE06, plus any spin–orbit shift from r²SCAN in VASP, lined up by the atoms' potentials in each slab's middle, and followed to the interface along any field there.", "check_against_measurements": {"summary": "The barriers were compared with published measurements on 249 pairs, whatever face was measured and with a pair's two barriers related by its measured gap, and were 0.45 eV off for electrons and 0.53 for holes (root mean square), with the largest misses on wide gaps. Their differences between two substrates under one metal beat predicting none, though for electrons only narrowly without the gaps of over 5 eV, but those between two metals on one substrate didn't: they were 0.44 eV off against 0.38, though 70% of those measured at 0.2 eV or more had the right sign. The works were compared with those of 62 pairs, mostly from liquid drops on ceramics or glass and then raised by 28% (the median by which the solid metals' calculated surface energies exceed their liquids' measured surface tensions), and were 0.76 J/m² too high on average, most of all on nitrides, SiC and diamond, and their differences were worse than predicting none (1.04 against 0.54 J/m²). The dipole is unchecked. Where two metals' barriers were calculated to differ by 0.65 eV or more, the measured difference was typically a third of that, so a ranking of metals is the calculation's, and may not hold in real contacts. The 25 electron barriers that were calculated at 0.6 eV or less, with 1.5 eV or more for holes, were 0.5 eV too low on average. About a fifth of the library was added after this comparison: most of its magnets, ordered alloys and semimetals, every crystal of over 24 atoms, and those with Pr, Nd or a noble gas. Eleven electron barriers with those metals, seven of them Cr's, were then 0.77 eV off, or 0.43 without Cr on BN, which was 2.2 eV too low. Three more were stopped unfinished.", "properties": {"electron barrier": {"bar": "missed, with an error in a change of substrate of 0.63 eV, against a bar of 0.40 and 1.31 for predicting no change", "least_change_taken_as_resolved": "0.65 eV"}, "hole barrier": {"bar": "missed, with an error in a change of substrate of 0.80 eV, against a bar of 0.40 and 1.71 for predicting no change", "least_change_taken_as_resolved": "0.8 eV"}}, "failed": {"a barrier's change between two metals on one substrate": "an error of 0.44 eV, against a bar of 0.40 and 0.38 for predicting no change", "work of separation": "an error in a change of 1.04 J/m², against a bar of 0.45 and 0.54 for predicting no change"}}, "known_limit": "Against measurements of liquid metals on crystals with a gap, this method's works of separation did worse than predicting no change. They are those of ideal, clean faces, and can be many times the measured ones, above all on diamond, SiC and nitrides.", "warnings": ["MoO₂ is taken to have no magnetic order, and so has no spin here, whether or not r²SCAN would give it a moment.", "Nothing tests how far the two crystals would react in time, or whether this interface could be grown. Other faces, endings or oxygen contents can give very different values."], "caution": "Some of these results are doubtful; see the notes after them.", "substrate": {"formula": "Cu2HgSiS4", "space_group": "Pmn2_1", "lattice_lengths_A": [7.58, 6.42, 6.249], "face": "(010)", "cells_in_the_ending": 1, "outer_planes_before_relaxing": "Cu₂S₂, SiS at 0.9 Å, HgS at 1.2 Å", "on_the_relaxed_bare_face": "each element's outermost atom lies at a depth of 0.0 Å for S, 0.8 Å for Cu, 1.0 Å for Si and 1.2 Å for Hg", "hse06_gap_eV": 1.64, "r2scan_rvv10_gap_without_spin_orbit_coupling_eV": 0.74, "spin_orbit_coupling_included": true, "bare_ionisation_energy_eV": 5.91, "bare_electron_affinity_eV": 4.27}, "film": {"formula": "MoO2", "space_group": "P4_2/mnm", "lattice_lengths_A": [4.912, 4.912, 2.706], "face": "(100)", "cells_in_the_ending": 1, "outer_planes_before_relaxing": "O, Mo at 1.1 Å, O at 2.1 Å, O at 2.5 Å", "on_the_relaxed_bare_face": "each element's outermost atom lies at a depth of 0.0 Å for O and 1.2 Å for Mo", "note": "The lattice lengths are the unstrained crystal's, and the bare levels the strained film's.", "bare_work_function_eV": 5.5}, "fit": "7 cells of MoO₂(100) on 2 of Cu₂HgSiS₄(010), with [012] along [100], in 94.7 Å² and 233 atoms; the film is strained by +4.7% and −2.7% in the plane and −0.8% along its normal", "values": {"electron_barrier_eV": 0.73, "hole_barrier_eV": 0.91, "work_of_separation_J_per_m2": 0.4, "shortest_distance_across_A": 2.06, "interface_dipole_eV": 0.5}, "standard_errors": {}, "definitions": {"electron_barrier_eV": "The substrate's conduction edge less the Fermi level.", "hole_barrier_eV": "The Fermi level less the substrate's valence edge.", "work_of_separation_J_per_m2": "The energy to part the interface into two relaxed slabs, with the film still strained.", "shortest_distance_across_A": "The shortest distance between an atom of the substrate and one of the film.", "interface_dipole_eV": "How far joining raises the film's levels against the substrate's, from where a common vacuum level puts them."}, "search": ["the learned potential PET-MAD, with D3's dispersion, relaxed 32 placings, and has a work of separation of 0.23 J/m² for this one", "Cu₂HgSiS₄ ends, before relaxing and in one cell of its face, in Cu₂S₂, SiS at 0.9 Å, HgS at 1.2 Å", "MoO₂ ends, before relaxing and in one cell of its face, in O, Mo at 1.1 Å, O at 2.1 Å, O at 2.5 Å"], "other_endings": [], "bonding": "shortest distance across 2.06 Å (O–Cu, the film's atom first); contacts within 1.17 times their covalent radii and 0.7 Å of both atoms' shortest: O–Cu 1.1 per nm² at 2.06 Å, Mo–S 1.1 per nm² at 2.85 Å", "structure": {"cell_A": [[0.0, 7.58, 0.0], [-12.498, 0.0, 0.0], [0.0, 0.0, 51.2]], "symbols": "S S Cu Cu S Si Hg S S Hg Si S Cu Cu S S S S Cu Cu S Si Hg S S Hg Si S Cu Cu S S S S Cu Cu S Si Hg S S Hg Si S Cu Cu S S S S Cu Cu S Si Hg S S Hg Si S Cu Cu S S S S Cu Cu S Si Hg S S Hg Si S Cu Cu S S S S Cu Cu S Si Hg S S Hg Si S Cu Cu S S S S Cu Cu S Si Hg S S Hg Si S Cu Cu S S S S Cu Cu S Si Hg S S Hg Si S Cu Cu S S O Mo O O Mo O O Mo O O Mo O O Mo O O Mo O O Mo O O Mo O O Mo O O Mo O O Mo O O Mo O O Mo O O Mo O O Mo O O Mo O O Mo O O Mo O O Mo O O Mo O O Mo O O Mo O O Mo O O Mo O O Mo O O Mo O O Mo O O Mo O O Mo O O Mo O O Mo O O Mo O O Mo O O Mo O O Mo O", "substrate_atoms": 128, "positions_from_the_learned_potential_A": [[-0.88, 1.7, 6.57], [-0.89, 5.9, 6.56], [-2.95, 1.82, 7.34], [-2.96, 5.77, 7.33], [-4.21, 0.01, 7.2], [-0.08, 0.01, 7.57], [-6.31, 3.81, 7.75], [-3.75, 3.79, 7.97], [-0.52, 0.0, 9.7], [-3.07, 0.0, 9.66], [-3.15, 3.8, 10.02], [-1.02, 3.79, 10.18], [-6.25, 1.87, 10.88], [-6.24, 5.71, 10.88], [-3.97, 2.07, 10.99], [-3.97, 5.52, 10.99], [-0.85, 1.69, 13.02], [-0.85, 5.89, 13.02], [-3.12, 1.91, 13.11], [-3.12, 5.67, 13.11], [-4.14, 0.0, 13.84], [-0.02, 0.0, 14.04], [-6.21, 3.79, 14.22], [-3.67, 3.79, 14.29], [-0.55, 0.0, 16.12], [-3.08, 0.0, 16.19], [-3.15, 3.79, 16.38], [-1.02, 3.79, 16.57], [-6.24, 1.88, 17.3], [-6.24, 5.7, 17.3], [-3.97, 2.1, 17.4], [-3.97, 5.48, 17.4], [-0.85, 1.69, 19.43], [-0.85, 5.89, 19.43], [-3.12, 1.91, 19.53], [-3.12, 5.67, 19.53], [-4.14, 0.0, 20.26], [-0.02, 0.0, 20.46], [-6.21, 3.79, 20.64], [-3.67, 3.79, 20.71], [-0.55, 0.0, 22.54], [-3.08, 0.0, 22.61], [-3.15, 3.79, 22.79], [-1.02, 3.79, 22.99], [-6.24, 1.88, 23.72], [-6.24, 5.7, 23.72], [-3.97, 2.1, 23.82], [-3.97, 5.48, 23.82], [-0.85, 1.68, 25.86], [-0.84, 5.87, 25.84], [-3.12, 1.88, 25.95], [-3.12, 5.71, 25.94], [-4.14, 0.0, 26.72], [-0.02, 7.56, 26.88], [-6.19, 3.78, 27.13], [-3.65, 3.8, 27.06], [-0.59, 7.53, 28.95], [-3.15, 0.03, 29.2], [-3.17, 3.85, 29.16], [-1.04, 3.91, 29.42], [-6.06, 1.93, 29.52], [-6.08, 5.56, 29.54], [-3.99, 2.18, 30.2], [-3.99, 5.47, 30.23], [-7.13, 1.7, 6.57], [-7.13, 5.9, 6.56], [-9.2, 1.82, 7.34], [-9.2, 5.77, 7.33], [-10.46, 0.01, 7.2], [-6.33, 0.01, 7.57], [-0.06, 3.81, 7.75], [-10.0, 3.79, 7.97], [-6.77, 0.0, 9.7], [-9.32, 0.0, 9.66], [-9.4, 3.8, 10.02], [-7.27, 3.79, 10.18], [-12.5, 1.87, 10.88], [-12.49, 5.71, 10.88], [-10.22, 2.07, 10.99], [-10.22, 5.52, 10.99], [-7.1, 1.69, 13.02], [-7.1, 5.89, 13.02], [-9.37, 1.91, 13.11], [-9.37, 5.67, 13.11], [-10.39, 0.0, 13.84], [-6.27, 0.0, 14.04], [-12.46, 3.79, 14.22], [-9.92, 3.79, 14.29], [-6.8, 0.0, 16.12], [-9.33, 0.0, 16.19], [-9.4, 3.79, 16.38], [-7.27, 3.79, 16.57], [-12.49, 1.88, 17.3], [-12.49, 5.7, 17.3], [-10.22, 2.1, 17.4], [-10.22, 5.48, 17.4], [-7.1, 1.69, 19.43], [-7.1, 5.89, 19.43], [-9.37, 1.91, 19.53], [-9.37, 5.67, 19.53], [-10.39, 0.0, 20.26], [-6.27, 0.0, 20.46], [-12.46, 3.79, 20.64], [-9.92, 3.79, 20.71], [-6.8, 0.0, 22.54], [-9.33, 0.0, 22.61], [-9.4, 3.79, 22.79], [-7.27, 3.79, 22.99], [-12.49, 1.88, 23.72], [-12.49, 5.7, 23.72], [-10.22, 2.1, 23.82], [-10.22, 5.48, 23.82], [-7.1, 1.7, 25.85], [-7.09, 5.86, 25.84], [-9.38, 1.9, 25.96], [-9.36, 5.72, 25.94], [-10.39, 0.0, 26.72], [-6.27, 7.57, 26.84], [-12.43, 3.79, 27.08], [-9.9, 3.82, 27.07], [-6.87, 7.54, 28.9], [-9.43, 0.01, 29.2], [-9.45, 3.79, 29.19], [-7.32, 3.74, 29.51], [-12.45, 2.02, 29.43], [-12.32, 5.7, 30.1], [-10.36, 2.13, 30.13], [-10.11, 5.45, 30.32], [-10.85, 0.74, 44.64], [-9.78, 1.68, 43.35], [-0.87, 3.1, 42.52], [-10.75, 2.6, 42.07], [-12.44, 2.2, 40.95], [-12.36, 3.96, 39.97], [-11.45, 1.26, 39.6], [-9.76, 1.67, 38.55], [-0.93, 3.14, 37.5], [-10.78, 2.65, 37.05], [-0.01, 2.12, 36.11], [-12.31, 3.98, 35.04], [-11.49, 1.27, 34.5], [-9.62, 1.69, 33.79], [-1.54, 3.76, 32.44], [-9.07, 2.91, 44.64], [-7.99, 3.85, 43.35], [-11.58, 5.27, 42.52], [-8.97, 4.77, 42.07], [-10.65, 4.36, 40.95], [-10.57, 6.13, 39.97], [-9.66, 3.42, 39.6], [-7.98, 3.84, 38.55], [-11.66, 5.33, 37.52], [-8.94, 4.74, 37.15], [-10.61, 4.52, 36.14], [-10.63, 6.16, 34.97], [-9.73, 3.51, 34.6], [-7.93, 3.68, 33.82], [-12.48, 5.96, 32.28], [-0.14, 6.15, 44.64], [-11.56, 7.1, 43.35], [-2.65, 0.93, 42.52], [-0.04, 0.43, 42.07], [-1.73, 0.03, 40.95], [-1.64, 1.8, 39.97], [-0.74, 6.67, 39.6], [-11.55, 7.09, 38.55], [-2.72, 1.0, 37.53], [-12.5, 0.43, 37.15], [-1.67, 0.2, 36.14], [-1.65, 1.9, 35.01], [-0.83, 6.78, 34.61], [-11.6, 7.0, 33.62], [-2.96, 1.11, 32.77], [-3.71, 1.82, 44.64], [-2.64, 2.77, 43.35], [-6.22, 4.18, 42.52], [-3.61, 3.68, 42.07], [-5.3, 3.28, 40.95], [-5.21, 5.05, 39.97], [-4.31, 2.34, 39.6], [-2.62, 2.76, 38.55], [-6.27, 4.25, 37.5], [-3.57, 3.64, 37.15], [-5.21, 3.42, 36.11], [-5.2, 5.12, 34.97], [-4.35, 2.37, 34.47], [-2.55, 2.73, 33.61], [-6.7, 4.57, 32.63], [-1.92, 3.99, 44.64], [-0.85, 4.93, 43.35], [-4.44, 6.35, 42.52], [-1.83, 5.85, 42.07], [-3.51, 5.44, 40.95], [-3.43, 7.21, 39.97], [-2.52, 4.51, 39.6], [-0.84, 4.92, 38.55], [-4.53, 6.39, 37.51], [-1.86, 5.92, 37.07], [-3.59, 5.36, 36.14], [-3.42, 7.15, 35.13], [-2.54, 4.53, 34.62], [-0.81, 4.98, 33.79], [-5.31, 7.15, 32.36], [-5.49, 7.24, 44.64], [-4.42, 0.6, 43.35], [-8.01, 2.02, 42.52], [-5.4, 1.52, 42.07], [-7.08, 1.11, 40.95], [-7.0, 2.88, 39.97], [-6.09, 0.18, 39.6], [-4.41, 0.59, 38.55], [-8.06, 2.06, 37.55], [-5.36, 1.61, 37.09], [-7.07, 1.08, 36.25], [-6.94, 2.84, 35.14], [-6.18, 0.21, 34.77], [-4.45, 0.44, 33.81], [-8.49, 2.48, 32.45], [-7.28, 5.07, 44.64], [-6.21, 6.02, 43.35], [-9.79, 7.43, 42.52], [-7.18, 6.93, 42.07], [-8.87, 6.53, 40.95], [-8.79, 0.71, 39.97], [-7.88, 5.59, 39.6], [-6.19, 6.01, 38.55], [-9.87, 7.48, 37.51], [-7.25, 6.9, 37.13], [-8.97, 6.45, 36.12], [-8.75, 0.75, 35.13], [-7.92, 5.61, 34.57], [-6.18, 6.08, 33.7], [-10.16, 0.19, 32.64]], "relaxed_positions_A": [[-0.88, 1.7, 6.57], [-0.89, 5.9, 6.56], [-2.95, 1.82, 7.34], [-2.96, 5.77, 7.33], [-4.21, 0.01, 7.2], [-0.08, 0.01, 7.57], [-6.31, 3.81, 7.75], [-3.75, 3.79, 7.97], [-0.52, 0.0, 9.7], [-3.07, 0.0, 9.66], [-3.15, 3.8, 10.02], [-1.02, 3.79, 10.18], [-6.25, 1.87, 10.88], [-6.24, 5.71, 10.88], [-3.97, 2.07, 10.99], [-3.97, 5.52, 10.99], [-0.85, 1.69, 13.02], [-0.85, 5.89, 13.02], [-3.12, 1.91, 13.11], [-3.12, 5.67, 13.11], [-4.14, 0.0, 13.84], [-0.02, 0.0, 14.04], [-6.21, 3.79, 14.22], [-3.67, 3.79, 14.29], [-0.55, 0.0, 16.12], [-3.08, 0.0, 16.19], [-3.15, 3.79, 16.38], [-1.02, 3.79, 16.57], [-6.24, 1.88, 17.3], [-6.24, 5.7, 17.3], [-3.97, 2.1, 17.4], [-3.97, 5.48, 17.4], [-0.85, 1.69, 19.43], [-0.85, 5.89, 19.43], [-3.12, 1.91, 19.53], [-3.12, 5.67, 19.53], [-4.14, 0.0, 20.26], [-0.02, 0.0, 20.46], [-6.21, 3.79, 20.64], [-3.67, 3.79, 20.71], [-0.55, 0.0, 22.54], [-3.08, 0.0, 22.61], [-3.15, 3.79, 22.79], [-1.02, 3.79, 22.99], [-6.24, 1.88, 23.72], [-6.24, 5.7, 23.72], [-3.97, 2.1, 23.82], [-3.97, 5.48, 23.82], [-0.85, 1.67, 25.84], [-0.85, 5.91, 25.84], [-3.12, 1.88, 25.96], [-3.12, 5.73, 25.95], [-4.16, 0.01, 26.73], [-0.02, 7.58, 26.89], [-6.21, 3.77, 27.05], [-3.67, 3.81, 27.05], [-0.61, 7.58, 28.96], [-3.18, 0.07, 29.19], [-3.16, 3.87, 29.13], [-1.01, 3.92, 29.31], [-6.11, 1.87, 29.64], [-6.09, 5.54, 29.58], [-4.01, 2.22, 30.2], [-3.97, 5.49, 30.23], [-7.13, 1.7, 6.57], [-7.13, 5.9, 6.56], [-9.2, 1.82, 7.34], [-9.2, 5.77, 7.33], [-10.46, 0.01, 7.2], [-6.33, 0.01, 7.57], [-0.06, 3.81, 7.75], [-10.0, 3.79, 7.97], [-6.77, 0.0, 9.7], [-9.32, 0.0, 9.66], [-9.4, 3.8, 10.02], [-7.27, 3.79, 10.18], [-12.5, 1.87, 10.88], [-12.49, 5.71, 10.88], [-10.22, 2.07, 10.99], [-10.22, 5.52, 10.99], [-7.1, 1.69, 13.02], [-7.1, 5.89, 13.02], [-9.37, 1.91, 13.11], [-9.37, 5.67, 13.11], [-10.39, 0.0, 13.84], [-6.27, 0.0, 14.04], [-12.46, 3.79, 14.22], [-9.92, 3.79, 14.29], [-6.8, 0.0, 16.12], [-9.33, 0.0, 16.19], [-9.4, 3.79, 16.38], [-7.27, 3.79, 16.57], [-12.49, 1.88, 17.3], [-12.49, 5.7, 17.3], [-10.22, 2.1, 17.4], [-10.22, 5.48, 17.4], [-7.1, 1.69, 19.43], [-7.1, 5.89, 19.43], [-9.37, 1.91, 19.53], [-9.37, 5.67, 19.53], [-10.39, 0.0, 20.26], [-6.27, 0.0, 20.46], [-12.46, 3.79, 20.64], [-9.92, 3.79, 20.71], [-6.8, 0.0, 22.54], [-9.33, 0.0, 22.61], [-9.4, 3.79, 22.79], [-7.27, 3.79, 22.99], [-12.49, 1.88, 23.72], [-12.49, 5.7, 23.72], [-10.22, 2.1, 23.82], [-10.22, 5.48, 23.82], [-7.11, 1.68, 25.84], [-7.11, 5.87, 25.84], [-9.38, 1.85, 25.96], [-9.39, 5.67, 25.98], [-10.38, -0.02, 26.81], [-6.29, 7.56, 26.86], [-12.47, 3.79, 26.96], [-9.94, 3.75, 27.15], [-6.9, 7.52, 28.92], [-9.46, 0.01, 29.29], [-9.45, 3.77, 29.24], [-7.31, 3.7, 29.42], [-12.44, 2.02, 29.58], [-12.3, 5.72, 29.99], [-10.36, 2.15, 30.38], [-10.1, 5.4, 30.39], [-11.04, 0.7, 44.23], [-9.97, 1.64, 42.95], [-1.06, 3.06, 42.11], [-10.95, 2.56, 41.67], [-12.63, 2.15, 40.55], [-12.55, 3.92, 39.57], [-11.64, 1.22, 39.2], [-9.96, 1.63, 38.15], [-1.09, 3.12, 37.12], [-10.89, 2.52, 36.75], [-0.06, 2.27, 35.68], [-12.57, 4.0, 34.58], [-11.69, 1.26, 34.02], [-9.75, 1.78, 33.13], [-1.79, 3.7, 32.01], [-9.26, 2.86, 44.23], [-8.19, 3.81, 42.95], [-11.77, 5.22, 42.11], [-9.16, 4.72, 41.67], [-10.84, 4.32, 40.55], [-10.76, 6.09, 39.57], [-9.86, 3.38, 39.2], [-8.17, 3.8, 38.15], [-11.84, 5.25, 37.11], [-9.19, 4.77, 36.65], [-10.93, 4.21, 35.72], [-10.75, 6.06, 34.74], [-9.92, 3.47, 34.22], [-8.14, 3.56, 33.35], [-12.6, 6.07, 32.0], [-0.33, 6.11, 44.23], [-11.76, 7.06, 42.95], [-2.84, 0.89, 42.11], [-0.23, 0.39, 41.67], [-1.92, -0.01, 40.55], [-1.84, 1.76, 39.57], [-0.93, 6.63, 39.2], [-11.74, 7.05, 38.15], [-2.91, 0.95, 37.13], [-12.72, 0.41, 36.7], [-1.94, 0.06, 35.74], [-1.79, 1.88, 34.74], [-1.03, 6.77, 34.23], [-11.68, 6.97, 33.38], [-2.94, 0.94, 32.58], [-3.9, 1.78, 44.23], [-2.83, 2.73, 42.95], [-6.41, 4.14, 42.11], [-3.8, 3.64, 41.67], [-5.49, 3.24, 40.55], [-5.41, 5.01, 39.57], [-4.5, 2.3, 39.2], [-2.81, 2.72, 38.15], [-6.46, 4.21, 37.11], [-3.77, 3.6, 36.75], [-5.42, 3.4, 35.7], [-5.47, 5.13, 34.62], [-4.5, 2.35, 34.1], [-2.67, 2.72, 33.28], [-6.69, 4.49, 32.28], [-2.12, 3.95, 44.23], [-1.04, 4.89, 42.95], [-4.63, 6.31, 42.11], [-2.02, 5.81, 41.67], [-3.7, 5.4, 40.55], [-3.62, 7.17, 39.57], [-2.71, 4.47, 39.2], [-1.03, 4.88, 38.15], [-4.69, 6.34, 37.15], [-2.05, 5.83, 36.7], [-3.82, 5.33, 35.73], [-3.68, 7.14, 34.77], [-2.82, 4.55, 34.19], [-1.09, 4.98, 33.36], [-5.59, 7.25, 31.98], [-5.69, 7.2, 44.23], [-4.61, 0.56, 42.95], [-8.2, 1.98, 42.11], [-5.59, 1.48, 41.67], [-7.27, 1.07, 40.55], [-7.19, 2.84, 39.57], [-6.28, 0.14, 39.2], [-4.6, 0.55, 38.15], [-8.26, 2.02, 37.15], [-5.61, 1.53, 36.66], [-7.39, 0.99, 35.75], [-7.21, 2.84, 34.8], [-6.38, 0.25, 34.28], [-4.6, 0.46, 33.37], [-8.0, 2.03, 32.25], [-7.47, 5.03, 44.23], [-6.4, 5.97, 42.95], [-9.98, 7.39, 42.11], [-7.38, 6.89, 41.67], [-9.06, 6.49, 40.55], [-8.98, 0.67, 39.57], [-8.07, 5.55, 39.2], [-6.38, 5.96, 38.15], [-10.03, 7.46, 37.11], [-7.36, 6.86, 36.76], [-9.0, 6.65, 35.68], [-9.05, 0.83, 34.65], [-8.08, 5.68, 34.12], [-6.37, 6.04, 33.24], [-10.2, -0.09, 32.41]], "largest_force_eV_per_A": 0.077}, "notes_on_the_results": {"warnings": ["The joined cell has rearranged, moving an atom of O in MoO₂ by 1.3 Å, and another search could end elsewhere."]}, "run_times": ["structure search with the learned potential PET-MAD and D3 (233 atoms): 376 s on 16 vCPUs (Intel Xeon).", "r²SCAN+rVV10 potentials and edges of a bulk crystal in our DFT code (16 atoms): 8 s on 16 vCPUs (AMD EPYC).", "HSE06 band edges of a bulk crystal in our DFT code (16 atoms): 9 s on 16 vCPUs (AMD EPYC).", "r²SCAN+rVV10 relaxation of a slab in our DFT code, 5 runs (105 to 233 atoms): 164 to 3,698 s each on 16 vCPUs (AMD EPYC, Intel Xeon).", "r²SCAN+rVV10 single point of a slab in our DFT code (233 atoms): 367 s on 60 vCPUs (AMD EPYC).", "r²SCAN+rVV10 single point of a slab in our DFT code, 2 runs (105 to 128 atoms): 158 to 344 s each on 16 vCPUs (Intel Xeon)."]}